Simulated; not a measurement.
{"property": "how strain changes a point defect's energies", "host": "silicon", "formula": "Si", "defect": "an interstitial Rh", "symbol": "Rh_i", "method": "Plane-wave PAW DFT, in a supercell of 256 sites with one k-point away from Γ, Gaussian smearing of 0.01 eV and no symmetry, at 0 K and without vibrations, dispersion or spin–orbit coupling. Each charge starts from its own lowest site, structure and spin, which a search of many sites, rebonded shapes and random moves had found in r²SCAN and HSE06, without strain. HSE06 relaxed the atoms to 0.005 eV/Å without strain, and to 0.01 at each strain of the series. DD-r²SCAN and r²SCAN each moved the atoms again, without strain. Each method has its own lattice and elastic constants, and its cutoff's middle is 390 eV in HSE06, 450 eV in DD-r²SCAN and 450 eV in r²SCAN. DD-r²SCAN is a dielectric-dependent global hybrid on r²SCAN, whose 8.5% of exact exchange is the inverse of r²SCAN's optical permittivity. G₀W₀ gives only the slope of the host's gap, on r²SCAN's orbitals and lattice and among 6×6×6 k-points, and warned that its gap or screening isn't converged. Each relaxed cell was searched for lower electronic states, with an open shell's net spin held. A strained one starts from the unstrained structure and magnetic order, so another form may come lower under strain. Dipoles come from the stress less the perfect supercell's, averaged over the defect's own symmetry. Charged formation energies have Kumagai and Oba's correction, with r²SCAN's static permittivity and its slope in the strain. Their dipoles take the band edge's own slope, in place of the program's estimated offset.", "known_error": "Against measurements, and as a share of their mean size, HSE06 missed the volumes of 12 dopants in Si, Ge, GaAs and diamond by 20% on average, the pressure shifts of 16 levels in Si, Ge, GaAs and InP by 19%, and the traceless dipoles of 6 defects in Si and diamond by 26%, with every clear sign right. Most of those levels' shifts are largely the band's own. No other host was checked, and so no oxide or nitride.", "definitions": "Strain and stress are positive in tension. The conventional cell's a lies along x and its b in the plane of x and y, and tensors are listed as xx, yy, zz, yz, xz and xy. The elastic dipole is minus the formation energy's slope in the strain, with the atoms' chemical potentials fixed. The relaxation volume is that energy's slope in the pressure, where 1 Å³ is 6.24 meV/GPa. It's the crystal's change of volume at a fixed number of sites. An atom's listed neighbours are only its nearest, and may leave out bonds that are over about a tenth longer. A charged defect's values depend on where its electrons go, and have the Fermi level tied to the valence band's top unless they name the conduction band. Where a strain splits either edge, dipoles and slopes take its mean, while the series takes the highest valence state and the lowest conduction one. Under biaxial strain the crystal is a film on the named plane with a free face, and under uniaxial stress a bar along the named direction with free sides, both by linear elasticity. Slopes are for the printed orientation under each equivalent plane or direction. The series takes at each sign the one that lowers the energy most, as if the defect could turn. Each charge is oriented and turned by itself, so the difference of two charges' printed slopes needn't be a level's.", "notes": ["At a biaxial strain of -2% in HSE06, the charge -1 may have changed its form, as an atom moved 0.51 Å."], "host_crystal": {"space_group": "Fd-3m", "a_b_c_Å": {"HSE06": [5.439, 5.439, 5.439], "DD-r²SCAN": [5.438, 5.438, 5.438], "r²SCAN": [5.444, 5.444, 5.444]}, "volume_per_atom_Å3": {"HSE06": 20.11, "DD-r²SCAN": 20.1, "r²SCAN": 20.17}, "bulk_modulus_GPa": {"HSE06": 98, "DD-r²SCAN": 99, "r²SCAN": 97}, "elastic_constants_in_HSE06_GPa": {"C11": 169, "C12": 63, "C44": 81}, "band_gap_eV": {"HSE06": 1.14, "DD-r²SCAN": 1.13, "r²SCAN": 0.77}, "gap_under_pressure_meV_per_GPa": {"HSE06": -17.8, "DD-r²SCAN": -17.0, "r²SCAN": -17.7, "G₀W₀": -15.4}, "dipole_to_add_per_unit_charge_for_the_conduction_band_in_HSE06_eV": [-1.7, -1.7, -1.7, 0.0, 0.0, 0.0]}, "states": [{"charge": 1, "net_spin_μB": 2, "structure_in_HSE06": {"point_group_within_0.04_Å": "-43m", "in_words": "One Rh lies between the sites, with 4 Si at 2.46 Å and 6 Si at 2.73 Å. The largest moments, in μB, are 0.85 on Rh.", "nearest_atoms_Å": ["Rh 0.00 0.00 0.00", "Si -1.42 -1.42 -1.42", "Si 1.42 -1.42 1.42", "Si 1.42 1.42 -1.42", "Si -1.42 1.42 1.42", "Si 0.00 0.00 2.73", "Si 0.00 -2.73 0.00", "Si 0.00 0.00 -2.73", "Si 2.73 0.00 0.00", "Si 0.00 2.73 0.00", "Si -2.73 0.00 0.00"]}, "Bader_charges_and_volumes_in_HSE06": "Rh -0.43 e and 17.8 Å³", "elastic_dipole_eV": {"HSE06": [3.1, 3.1, 3.1, 0.0, 0.0, 0.0], "DD-r²SCAN": [2.9, 2.9, 2.9, 0.0, 0.0, 0.0], "r²SCAN": [2.7, 2.7, 2.7, 0.0, 0.0, 0.0]}, "relaxation_volume_Å3": {"HSE06": 5.0, "DD-r²SCAN": 4.7, "r²SCAN": 4.5}, "relaxation_volume_with_the_Fermi_level_at_the_conduction_band_Å3": {"HSE06": 2.2, "DD-r²SCAN": 2.0, "r²SCAN": 1.7}, "slopes_of_the_formation_energy": {"meV_per_%_of_biaxial_strain": {"(0 0 1), (0 1 0), (1 0 0)": {"HSE06": -39, "DD-r²SCAN": -37, "r²SCAN": -35}}, "meV_per_%_of_strain_under_uniaxial_stress": {"[1 1 0], [1 -1 0], [1 0 -1], [0 1 1], [1 0 1], [0 1 -1]": {"HSE06": -18, "DD-r²SCAN": -17, "r²SCAN": -16}}}}, {"charge": 0, "net_spin_μB": 1, "structure_in_HSE06": {"point_group_within_0.04_Å": "mm2", "in_words": "One Rh lies between the sites, with 9 Si at 2.40 to 2.71 Å. The largest moments, in μB, are 0.48 on Rh.", "nearest_atoms_Å": ["Rh 0.00 0.00 0.00", "Si 1.31 -1.42 1.42", "Si 1.31 1.43 -1.42", "Si -1.56 1.38 1.38", "Si -1.56 -1.38 -1.38", "Si 2.61 0.00 0.00", "Si -0.14 -0.01 2.71", "Si -0.14 -2.70 0.01", "Si -0.14 0.01 -2.70", "Si -0.14 2.71 -0.01"]}, "Bader_charges_and_volumes_in_HSE06": "Rh -0.58 e and 18.0 Å³", "elastic_dipole_eV": {"HSE06": [4.7, 1.4, 1.4, -0.9, 0.0, 0.0], "DD-r²SCAN": [4.4, 1.2, 1.2, -0.9, 0.0, 0.0], "r²SCAN": [4.2, 1.1, 1.1, -0.7, 0.0, 0.0]}, "relaxation_volume_Å3": {"HSE06": 4.1, "DD-r²SCAN": 3.7, "r²SCAN": 3.5}, "slopes_of_the_formation_energy": {"meV_per_%_of_biaxial_strain": {"(0 0 1), (0 1 0)": {"HSE06": -50, "DD-r²SCAN": -47, "r²SCAN": -44}, "(1 0 0)": {"HSE06": 7, "DD-r²SCAN": 9, "r²SCAN": 9}}, "meV_per_%_of_strain_under_uniaxial_stress": {"[1 1 0], [1 -1 0], [1 0 -1], [1 0 1]": {"HSE06": -23, "DD-r²SCAN": -22, "r²SCAN": -21}, "[0 1 1]": {"HSE06": 13, "DD-r²SCAN": 14, "r²SCAN": 12}, "[0 1 -1]": {"HSE06": -7, "DD-r²SCAN": -5, "r²SCAN": -3}}}}, {"charge": -1, "net_spin_μB": 0, "structure_in_HSE06": {"point_group_within_0.04_Å": "3m", "in_words": "One Rh lies between the sites, with 6 Si at 2.36 to 2.48 Å and 1 Si at 2.78 Å.", "nearest_atoms_Å": ["Rh 0.00 0.00 0.00", "Si -1.13 1.13 -1.74", "Si -1.13 -1.74 1.13", "Si 1.74 1.13 1.13", "Si -2.44 -0.28 -0.28", "Si 0.28 2.44 -0.28", "Si 0.28 -0.28 2.44", "Si 1.61 -1.61 -1.61"]}, "Bader_charges_and_volumes_in_HSE06": "Rh -0.89 e and 18.8 Å³", "elastic_dipole_eV": {"HSE06": [3.2, 3.2, 3.2, -0.4, 0.4, 0.4], "DD-r²SCAN": [3.0, 3.0, 3.0, -0.5, 0.5, 0.5], "r²SCAN": [2.5, 2.5, 2.5, -0.6, 0.6, 0.6]}, "relaxation_volume_Å3": {"HSE06": 5.2, "DD-r²SCAN": 4.8, "r²SCAN": 4.1}, "relaxation_volume_with_the_Fermi_level_at_the_conduction_band_Å3": {"HSE06": 8.0, "DD-r²SCAN": 7.6, "r²SCAN": 7.0}, "slopes_of_the_formation_energy": {"meV_per_%_of_biaxial_strain": {"(0 0 1), (0 1 0), (1 0 0)": {"HSE06": -40, "DD-r²SCAN": -38, "r²SCAN": -32}}, "meV_per_%_of_strain_under_uniaxial_stress": {"[1 1 0], [1 0 1], [0 1 -1]": {"HSE06": -23, "DD-r²SCAN": -23, "r²SCAN": -21}, "[1 -1 0], [1 0 -1], [0 1 1]": {"HSE06": -14, "DD-r²SCAN": -13, "r²SCAN": -9}}}}], "levels": [{"transition": "(+1/0)", "above_the_valence_band_eV": {"HSE06": 0.18, "DD-r²SCAN": 0.17, "r²SCAN": 0.01}, "growth_of_its_distance_from_the_valence_band_meV_per_GPa": {"HSE06": -6, "DD-r²SCAN": -6, "r²SCAN": -7}, "growth_of_its_distance_from_the_conduction_band_meV_per_GPa": {"HSE06": -12, "DD-r²SCAN": -11, "r²SCAN": -11}}, {"transition": "(0/-1)", "above_the_valence_band_eV": {"HSE06": 0.58, "DD-r²SCAN": 0.54, "r²SCAN": 0.34}, "growth_of_its_distance_from_the_valence_band_meV_per_GPa": {"HSE06": 7, "DD-r²SCAN": 7, "r²SCAN": 4}, "growth_of_its_distance_from_the_conduction_band_meV_per_GPa": {"HSE06": -25, "DD-r²SCAN": -24, "r²SCAN": -22}}], "agreement_of_the_methods": "Each of the defect's volumes and slopes has 3 methods. Of the 18 that aren't close to zero, they agree on every sign, and their range is a median 12% of the largest size. They agree on the order of the charges' volumes.", "series_in_HSE06": {"hydrostatic_pressure": {"volume_change_%": [-1.5, 0.0, 1.5], "pressure_GPa": [1.52, 0.0, -1.42], "band_gap_eV": [1.109, 1.136, 1.162], "charge_+1": {"change_in_formation_energy_meV": [48, 0, -44], "the_same_at_the_conduction_band_meV": [21, 0, -19], "mean_distance_from_Rh_to_its_10_nearest_Si_Å": [2.61, 2.622, 2.633]}, "charge_0": {"change_in_formation_energy_meV": [38, 0, -36], "mean_distance_from_Rh_to_its_5_nearest_Si_Å": [2.478, 2.481, 2.486]}, "charge_-1": {"change_in_formation_energy_meV": [46, 0, -48], "mean_distance_from_Rh_to_its_6_nearest_Si_Å": [2.425, 2.418, 2.415]}, "(+1/0)_above_the_valence_band_eV": [0.167, 0.176, 0.185], "(0/-1)_above_the_valence_band_eV": [0.586, 0.579, 0.567]}, "biaxial_strain_on_(0 0 1)_unless_another_is_named": {"strain_%": [-2.0, -1.0, 0.0, 1.0, 2.0], "stress_GPa": [-3.92, -1.9, 0.0, 1.8, 3.49], "volume_change_per_unit_strain": 1.26, "band_gap_eV": [0.89, 1.015, 1.136, 0.965, 0.799], "rise_of_the_valence_top_beyond_its_mean_slope_meV": [97, 46, 0, 86, 169], "what_spin–orbit_coupling_would_add_to_that_rise_meV": [0, 0, 0, -14, -16], "charge_+1": {"change_in_formation_energy_meV": [169, 83, 0, 46, 88], "the_same_at_the_conduction_band_meV": [-77, -38, 0, -125, -249], "mean_distance_from_Rh_to_its_10_nearest_Si_Å": [2.603, 2.612, 2.622, 2.632, 2.641]}, "charge_0": {"plane": ["(1 0 0)", "(1 0 0)", null, "(0 0 1)", "(0 0 1)"], "change_in_formation_energy_meV": [-33, -12, 0, -57, -120], "mean_distance_from_Rh_to_its_5_nearest_Si_Å": [2.474, 2.478, 2.481, 2.486, 2.489]}, "charge_-1": {"change_in_formation_energy_meV": [-50, -12, 0, -130, -264], "mean_distance_from_Rh_to_its_6_nearest_Si_Å": [2.547, 2.427, 2.418, 2.417, 2.419]}, "(+1/0)_above_the_valence_band_eV": [-0.026, 0.081, 0.176, 0.073, -0.032], "notes": ["At -2% and +2%, (+1/0) lies in the valence band, so the charge +1 isn't stable in the gap there, though the supercell holds it."], "(0/-1)_above_the_valence_band_eV": [0.562, 0.578, 0.579, 0.506, 0.434]}, "uniaxial_stress_along_[1 1 0]_unless_another_is_named": {"strain_%": [-1.0, 0.0, 1.0], "stress_GPa": [-1.76, 0.0, 1.7], "volume_change_per_unit_strain": 0.59, "band_gap_eV": [1.027, 1.136, 1.048], "rise_of_the_valence_top_beyond_its_mean_slope_meV": [74, 0, 40], "what_spin–orbit_coupling_would_add_to_that_rise_meV": [-13, 0, -5], "charge_+1": {"change_in_formation_energy_meV": [91, 0, 20], "the_same_at_the_conduction_band_meV": [-18, 0, -68], "mean_distance_from_Rh_to_its_10_nearest_Si_Å": [2.617, 2.622, 2.627]}, "charge_0": {"direction": ["[0 1 1]", null, "[1 1 0]"], "change_in_formation_energy_meV": [-17, 0, -26], "mean_distance_from_Rh_to_its_5_nearest_Si_Å": [2.472, 2.481, 2.483]}, "charge_-1": {"direction": ["[1 -1 0]", null, "[1 1 0]"], "change_in_formation_energy_meV": [-64, 0, -63], "mean_distance_from_Rh_to_its_6_nearest_Si_Å": [2.426, 2.418, 2.421]}, "(+1/0)_above_the_valence_band_eV": [0.068, 0.176, 0.129], "(0/-1)_above_the_valence_band_eV": [0.532, 0.579, 0.542]}}, "run_times": ["HSE06 relaxation and search for lower states of the perfect supercell, in the DFT code (256 atoms): 30 s on one H200.", "HSE06 relaxation and search for lower states, in the DFT code, 3 runs (257 atoms): 55 to 60 s each on one H200.", "HSE06 relaxations and searches for lower states under strain of the perfect supercell, in the DFT code, 2 runs (256 atoms): 59 to 105 s each on one H100.", "HSE06 relaxations and searches for lower states under strain of the perfect supercell, in the DFT code, 4 runs (256 atoms): 61 to 110 s each on one H200.", "HSE06 relaxations and searches for lower states under strain, in the DFT code, 3 runs (257 atoms): 282 to 413 s each on one H200.", "DD-r²SCAN relaxation and search for lower states of the perfect supercell, in the DFT code (256 atoms): 47 s on one H200.", "DD-r²SCAN relaxation and search for lower states, in the DFT code, 3 runs (257 atoms): 57 to 72 s each on one H200.", "r²SCAN relaxation and search for lower states of the perfect supercell, in the DFT code (256 atoms): 158 s on 16 vCPUs (AMD EPYC).", "r²SCAN relaxation and search for lower states, in the DFT code, 3 runs (257 atoms): 215 to 430 s each on 16 vCPUs (AMD EPYC, Intel Xeon)."]}